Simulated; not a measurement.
{"property": "local vibrational modes of a defect", "host": "rock-salt MgO", "formula": "MgO", "defect": "B on a site of Mg paired with Ti on a site of Mg", "symbol": "B_Mg–Ti_Mg", "charge": "+2", "space_group_of_the_host": "Fm-3m", "series": ["Local modes of B on a site of Mg paired with another defect, in rock-salt MgO", "Local modes of B_Mg–Ti_Mg in rock-salt MgO, by charge", "Local modes of B_Mg–Ti_Mg(+2) across hosts"], "method": "Every value is calculated by DFT, and not measured, in the plane-wave PAW program VASP 6.6.1, and is in the meta-GGA r²SCAN unless it's under another method's name. The cell has 78 sites, on the lattice of r²SCAN in our DFT code, with one mean-value k-point, a cutoff of 500 eV and the PAW files B_GW, Mg, O_GW_new and Ti_sv_GW. Its charge has a uniform background, and its forces no correction for that. Each run began with a rough one in PBEsol, from neutral atoms, whose mismatch in charge can set off a BRMIX warning there. The form and spin that it starts from were the lowest at this charge in HSE06, in a search of many sites, shapes and spins in our DFT code, on an earlier build, in which this charge is stable for some Fermi levels. That leaves out states whose carrier spreads into the host's bands. Such a search misses a lower form in about 4% of cases. r²SCAN relaxed that start, and moved the light atom (B#1) by ±0.02 Å along three axes. The other force constants began as the perfect supercell's in r²SCAN, with guessed springs for new bonds. Those that a local mode needs were then calculated, by further moves along it, until at least 95% of it lay along calculated moves. That analysis is by our own code. To compare methods, the screened hybrid HSE06 and the GGAs PBEsol and RPBE were each set to relax the defect in that cell, and to move it there along the highest of those modes, up to three (only the highest of a degenerate set), allowing for a small change in their shape. All keep that one lattice. Each method's own would change its values. There is no dispersion term, spin–orbit coupling, temperature or zero-point expansion of the lattice.", "lab_check": "For modes of heavier atoms, r²SCAN passed a check against 45 measured lines in semiconductors, with none in an oxide. It found no mode for one. Its harmonic values of the rest were 2.0% off on average and 9% at worst, and its changes between defects in one host were 8% off, with the right sign in 269 of the 270 that were over 3%. HSE06 was about 2% off, and PBEsol and RPBE 3 to 4% too low. Over both H and heavier atoms, 45 isotope shifts were 4.6% off. Most of the measured lines were read in abstracts, reviews and tables, and no mode in a gap of the host's bands was among them.", "known_error": "In 95 defects in oxides, nitrides and other crystals with wide gaps, a cell of about twice this size changed local modes by 0.5% on average and 2.6% at most, but for one that relaxed otherwise. A 2×2×2 k-mesh changed those of about 120 defects by 0.2% on average and 3% at most. Harder PAW files at 950 eV changed 115 defects' modes by 0.5% on average and 7% at most. Moving every atom changed three defects' by at most 0.2%. A mode near a band's edge can count as local in one cell and not in another, and one can be missed if it's weakly localised, above all in a gap, or if it lies mostly on a displaced neighbour. Under 1,000 cm⁻¹ HSE06's values, which come from its forces, are now and then rough. ", "definitions": "A local mode here lies outside the perfect crystal's phonon bands (over 1% above their top, or in a gap and 2.5% clear of them), and has at least 30% of its kinetic energy on the light atoms and their neighbours. The defect's other atoms may have modes of their own, which are given apart, and only where they were calculated and lie over 2% above the bands. The point group is that of the atoms within about 3 Å of the defect, to 0.05 Å. Modes that it makes degenerate are given as one, at their mean, since the cell's shape and its k-points can split them, and can lower the point group too. Wavenumbers are harmonic unless they're called anharmonic, and are for each element's commonest isotope. Whether a mode shows in infrared absorption or Raman scattering isn't calculated. A light atom's force constants and own wavenumbers are with every other atom held, along its three principal axes, and aren't lines of a spectrum. Its quartiles are those of the wavenumbers among which its kinetic energy along that axis is shared once all atoms move. Inside the host's bands these are rough, since they rest mostly on the perfect crystal's force constants, and are no sharp lines. A small v is a vacancy.", "structure_in_r²SCAN": {"shape": "One Ti lies on a 6-fold site of Mg, with 6 O at 1.96 to 2.17 Å. One B lies 0.91 Å from a 6-fold site of Mg, with 3 O at 1.41 Å and 3 Mg at 2.43 to 2.44 Å. Those two atoms are 3.66 Å apart.", "point_group": "C1, but within 0.15 Å of Cs", "atoms_Å": {"B#1": "0.000 0.000 0.000", "O#2": "-1.252 0.449 0.453", "O#3": "0.462 0.450 -1.249", "O#4": "0.455 -1.253 0.454", "Mg#5": "-1.673 -1.673 0.548", "Mg#6": "0.546 -1.669 -1.684", "Mg#7": "-1.677 0.546 -1.681", "Ti#8": "2.569 0.534 2.557"}, "largest_force_left_eV/Å": 0.009}, "electrons_in_r²SCAN": {"net_spin_μB": 1, "moments_in_the_atoms'_spheres_μB": {"Ti#8": 0.82}, "least_gap_within_one_spin_at_the_k_point_eV": 1.03, "energies_of_other_net_spins_above_it_unrelaxed_eV": {"3 μB": 5.48}}, "top_of_the_host's_phonon_bands_in_r²SCAN": "703 cm⁻¹, from the force constants of a perfect cell of 160 sites. Those lack the long-range field of the longest longitudinal optical waves, which may lie higher, or in a gap. Without that field a gap among the optical bands can also close, and a mode in it then isn't listed.", "local_modes": [{"r²SCAN_wavenumber_cm⁻¹": 1156, "degeneracy": 1, "lies": "64% above the host's phonon bands", "shares_of_its_kinetic_energy": {"B#1": 0.74, "O#2": 0.12, "O#3": 0.1}, "moves_for_a_longest_of_1": {"B#1": "0.74 -0.07 -0.67", "O#2": "-0.28 0.10 0.15", "O#3": "-0.15 -0.08 0.25", "O#4": "-0.07 0.03 0.04"}, "changes_of_bonds_with_those_moves": {"B#1–O#2": 1.23, "B#1–O#3": -1.11, "B#1–O#4": -0.11, "B#1–Mg#5": 0.65, "B#1–Mg#6": -0.71}, "direction_of_B#1's_move": "5° from a ⟨110⟩ direction", "isotopes_in_r²SCAN": [{"change": "¹⁰B in place of ¹¹B at B#1", "wavenumber_cm⁻¹": 1198, "shift_cm⁻¹": 42.1}], "by_method_cm⁻¹": {"r²SCAN": 1156, "HSE06": 1187, "PBEsol": 1144, "RPBE": 1134, "r²SCAN with harder PAW files at 950 eV": 1172}, "methods'_range_as_%_of_their_mean": 4.6}, {"r²SCAN_wavenumber_cm⁻¹": 1146, "degeneracy": 1, "lies": "63% above the host's phonon bands", "shares_of_its_kinetic_energy": {"B#1": 0.74, "O#4": 0.14, "O#3": 0.06, "O#2": 0.03}, "moves_for_a_longest_of_1": {"B#1": "-0.35 0.81 -0.47", "O#2": "0.14 -0.11 -0.01", "O#3": "-0.03 -0.13 0.18", "O#4": "0.13 -0.31 0.14"}, "changes_of_bonds_with_those_moves": {"B#1–O#2": -0.58, "B#1–O#3": -0.78, "B#1–O#4": 1.35, "B#1–Mg#5": 0.45, "B#1–Mg#6": 0.32, "B#1–Mg#7": -0.79}, "direction_of_B#1's_move": "20° from a ⟨111⟩ direction", "isotopes_in_r²SCAN": [{"change": "¹⁰B in place of ¹¹B at B#1", "wavenumber_cm⁻¹": 1188, "shift_cm⁻¹": 41.6}, {"change": "¹⁸O in place of ¹⁶O at O#4", "wavenumber_cm⁻¹": 1138, "shift_cm⁻¹": -8.5}], "by_method_cm⁻¹": {"r²SCAN": 1146, "HSE06": 1180, "PBEsol": 1134, "RPBE": 1122, "r²SCAN with harder PAW files at 950 eV": 1163}, "methods'_range_as_%_of_their_mean": 5.0}, {"r²SCAN_wavenumber_cm⁻¹": 862, "degeneracy": 1, "lies": "23% above the host's phonon bands", "motion": "It's mostly a motion of other atoms, with under a tenth of its kinetic energy on B#1.", "shares_of_its_kinetic_energy": {"O#4": 0.32, "O#3": 0.31, "O#2": 0.31, "B#1": 0.04}, "moves_for_a_longest_of_1": {"B#1": "0.24 0.26 0.25", "O#2": "-0.86 0.34 0.33", "O#3": "0.34 0.34 -0.86", "O#4": "0.34 -0.88 0.34"}, "changes_of_bonds_with_those_moves": {"B#1–O#2": 1.04, "B#1–O#3": 1.04, "B#1–O#4": 1.07, "B#1–Mg#5": 0.26, "B#1–Mg#6": 0.27, "B#1–Mg#7": 0.25}, "isotopes_in_r²SCAN": [{"change": "¹⁰B in place of ¹¹B at B#1", "wavenumber_cm⁻¹": 864, "shift_cm⁻¹": 2.3}], "by_method_cm⁻¹": {"r²SCAN": 862, "HSE06": 881, "PBEsol": 843, "RPBE": 841, "r²SCAN with harder PAW files at 950 eV": 866}, "methods'_range_as_%_of_their_mean": 4.7}, {"r²SCAN_wavenumber_cm⁻¹": 758, "degeneracy": 1, "lies": "8% above the host's phonon bands", "shares_of_its_kinetic_energy": {"B#1": 0.57, "O#2": 0.08, "O#3": 0.08, "O#4": 0.08}, "moves_for_a_longest_of_1": {"B#1": "0.57 0.58 0.58", "O#2": "-0.04 -0.22 -0.22", "O#3": "-0.22 -0.22 -0.05", "O#4": "-0.22 -0.05 -0.22", "Mg#5": "-0.07 -0.06 0.07", "Mg#6": "0.07 -0.06 -0.06", "Mg#7": "-0.06 0.08 -0.06"}, "changes_of_bonds_with_those_moves": {"B#1–Mg#5": 0.77, "B#1–Mg#6": 0.77, "B#1–Mg#7": 0.77}, "direction_of_B#1's_move": "0° from a ⟨111⟩ direction", "isotopes_in_r²SCAN": [{"change": "¹⁰B in place of ¹¹B at B#1", "wavenumber_cm⁻¹": 780, "shift_cm⁻¹": 21.4}]}], "light_atoms_in_r²SCAN": [{"atom": "B#1", "neighbours_Å": {"O#2": 1.405, "O#3": 1.406, "O#4": 1.408, "Mg#5": 2.428, "Mg#6": 2.433, "Mg#7": 2.436}, "principal_axes": [{"axis": "0.73 -0.05 -0.68", "force_constant_eV/Å²": 41.7, "own_wavenumber_cm⁻¹": 1015, "quartiles_cm⁻¹": [650, 1160, 1160]}, {"axis": "0.37 -0.81 0.46", "force_constant_eV/Å²": 40.9, "own_wavenumber_cm⁻¹": 1005, "quartiles_cm⁻¹": [660, 1150, 1150]}, {"axis": "0.57 0.59 0.58", "force_constant_eV/Å²": 17.4, "own_wavenumber_cm⁻¹": 656, "quartiles_cm⁻¹": [470, 760, 760]}]}], "bonds_by_method_Å": {"mean from B#1 to O#2, O#3 and O#4": {"r²SCAN": 1.406, "HSE06": 1.4, "PBEsol": 1.412, "RPBE": 1.416, "r²SCAN with harder PAW files at 950 eV": 1.406}}, "host_crystal": {"primitive_cell_Å": ["2.1019 -2.1019 0.0000", "-2.1019 0.0000 -2.1019", "2.1019 2.1019 0.0000"], "supercell_matrices": {"78 sites": [[-1, 3, 1], [1, 3, 4], [4, 3, 2]]}}, "run_times": ["r²SCAN relaxation, force constants and local modes, in VASP, in the small cell (78 atoms): 3,639 s on 16 vCPUs (Intel Xeon).", "HSE06 relaxation and displacements, in VASP, in the small cell (78 atoms): 5,459 s on 32 vCPUs (AMD EPYC).", "PBEsol relaxation and displacements, in VASP, in the small cell (78 atoms): 880 s on 16 vCPUs (AMD EPYC).", "RPBE relaxation and displacements, in VASP, in the small cell (78 atoms): 702 s on 16 vCPUs (AMD EPYC).", "r²SCAN relaxation and displacements, in VASP, in the small cell, with harder PAW files at 950 eV (78 atoms): 4,183 s on 16 vCPUs (AMD EPYC).", "r²SCAN single point at another spin, in VASP, in the small cell (78 atoms): 198 s on 16 vCPUs (AMD EPYC)."]}